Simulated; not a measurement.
{"series": "Adsorption of compounds of W on bare monoclinic HfO₂(001)", "what_changes": "the ligands", "about": "These values are gathered from the members' own records, and the series may have further members that aren't given here. A pair of members is compared in the methods that have both. The methods disagree on it if two put it in opposite orders, each by more than any stated margin, and it's otherwise too close to tell if one is within that margin. Signs are counted likewise. A percentage is null where the mean size is within the margin. Agreement between methods doesn't show that they're right.", "quantities": [{"quantity": "adsorption energy, in eV", "methods_and_checks": ["Plane-wave PAW DFT, with one adsorbate in a periodic slab's cell. A learned potential proposed the poses, r²SCAN+rVV10 relaxed the best, and the other functionals took its lowest structure, which they relaxed again on metals and left as it was elsewhere, so another form may be lower in them. Each value is for the lowest structure found in which the adsorbate stays whole, counted from the clean slab and the free adsorbate, and is negative for binding. A member that reacted in every start, or in effect in its lowest structure, is missing. Reactions weren't searched for and no barrier was calculated, so a member with no remark on a lower product may be only metastable too. Members can also differ in their cell, as each one's coverage shows, and unlike surfaces in their slab's thickness and in how fully they're ended."], "members": [{"member": "WCl5", "note": "0.9 per nm²; W bonded to the surface's O at 1.81 Å; counted from a metastable form of the clean slab; the search also met a lower product of a reaction, at -4.82 eV in r²SCAN+rVV10; its class is unchecked against measurements", "r²SCAN+rVV10": -3.91, "rev-vdW-DF2": -3.19, "RPBE-D3": -2.66, "HSE06-D3": -4.09, "ωB97M-V": -4.12}, {"member": "WF6", "note": "0.9 per nm²; W bonded to the surface's O at 1.72 Å, with 1 Hf–O bond of the slab opened, reaching below the outermost atoms; counted from a metastable form of the clean slab; the search also met a lower product of a reaction, at -4.08 eV in r²SCAN+rVV10; its class is unchecked against measurements", "r²SCAN+rVV10": -3.71, "rev-vdW-DF2": -2.87, "RPBE-D3": -2.17, "HSE06-D3": -3.5, "ωB97M-V": -3.79}, {"member": "W(CO)6", "note": "0.9 per nm²; O bonded to the surface's Hf at 2.09 Å, with 2 Hf–O bonds of the slab opened; counted from a metastable form of the clean slab; its class is unchecked against measurements", "r²SCAN+rVV10": -2.34, "rev-vdW-DF2": -1.75, "RPBE-D3": -1.29, "HSE06-D3": -2.59, "ωB97M-V": -2.23}], "agreement": {"margin": 0.05, "all methods": {"on_each_member's_sign": {"agree": 3, "disagree": 0}, "on_each_pair's_order": {"agree": 3, "disagree": 0}}, "rev-vdW-DF2 against r²SCAN+rVV10": {"on_each_member's_sign": {"agree": 3, "disagree": 0}, "on_each_pair's_order": {"agree": 3, "disagree": 0}, "mean_difference": 0.717, "mean_absolute_difference_as_percent_of_the_mean_size": 21.6, "mean_absolute_difference_in_changes_between_members_as_percent_of_their_mean_size": 15.9}, "RPBE-D3 against r²SCAN+rVV10": {"on_each_member's_sign": {"agree": 3, "disagree": 0}, "on_each_pair's_order": {"agree": 3, "disagree": 0}, "mean_difference": 1.28, "mean_absolute_difference_as_percent_of_the_mean_size": 38.6, "mean_absolute_difference_in_changes_between_members_as_percent_of_their_mean_size": 31.2}, "HSE06-D3 against r²SCAN+rVV10": {"on_each_member's_sign": {"agree": 3, "disagree": 0}, "on_each_pair's_order": {"agree": 3, "disagree": 0}, "mean_difference": -0.0733, "mean_absolute_difference_as_percent_of_the_mean_size": 6.4, "mean_absolute_difference_in_changes_between_members_as_percent_of_their_mean_size": 29.3}, "ωB97M-V against r²SCAN+rVV10": {"on_each_member's_sign": {"agree": 3, "disagree": 0}, "on_each_pair's_order": {"agree": 3, "disagree": 0}, "mean_difference": -0.06, "mean_absolute_difference_as_percent_of_the_mean_size": 4.0, "mean_absolute_difference_in_changes_between_members_as_percent_of_their_mean_size": 20.4}}}]}